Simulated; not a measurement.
{"subject": "Diffusion of Zn along the coincidence interface of Rh(111) with N-terminated TiN(111)", "series": ["Solutes and the host's own atoms diffusing along the coincidence interface of Rh(111) with N-terminated TiN(111), in which the moving element changes", "Diffusion of Zn along interfaces of Rh (fcc), in which the liner or cap changes"], "method": "Plane-wave PAW r²SCAN, at a cutoff of 510 eV, with no spin–orbit coupling, zero-point energy, tunnelling or entropy. The periodic cell has 187 sites and one defect, 10.7 Å from its images. Its size is fixed, as are the atoms at its second interface, 12.7 Å away through the Rh and 9.0 Å on the other side. The perfect crystal's cell has 108 sites, and meshes that are about as dense. A learned potential proposed the defect's forms and the hops between them, some of several atoms at once, from 4.5 Å into the Rh, where heights are negative, to 1.0 Å beyond the interface. The guest wasn't tried on the sites of the TiN or inside that, where it may lie lower. An optimiser of ours then relaxed on r²SCAN's forces the forms that might be lowest, and the forms and saddles of the lowest routes, aiming at 0.03 eV/Å, on 4 k-points and with a Gaussian smearing of 0.25 eV. Those runs had no spin. It passed by those of the host's hops that the potential, corrected by the case's DFT results, put about 0.3 eV or more under their route's top. Hops in which atoms pass from site to site in a ring round the cell were left out. Each relaxed hop was traced from end to end, in steps that move no atom by more than about 1 Å, so a short one may have no points but its ends and its top. No frequencies were calculated. Each energy is a single point on 25 k-points, with a search for lower electronic states, extrapolated from a smearing of 0.15 eV. There the program solves a few k-points and interpolates to the rest, and the search's trials take a coarser mesh. The other methods are such single points on r²SCAN's deciding structures, on 25 k-points, scaled to their own volume of Rh: PBEsol (480 eV, lengths × 0.9943) and RPBE (480 eV, lengths × 1.0142). Lengths, charges and moments are r²SCAN's. A route is a chain of hops that carries Zn on without end, at least partly along the named direction, and its migration barrier is its highest point over that defect's lowest form. A guest and its vacancy or extra atom travel together, within about half the cell's width, so routes on which they part are left out. Each activation energy counts from the lowest state in its own cell, so where the interface binds the mover it can have a higher one than the crystal and still carry more. An activation energy adds the cost of forming that defect from the lowest state of Zn in the same cell, with the host's atoms taken from or given to the perfect crystal.", "known_errors": "In random cases without a gap, a second search, twice as hard and on another potential, changed the easiest direction's value by 0.03 eV on average (2% of the mean value), and by over 0.1 eV in 4 of 32, and the other direction's by 0.02 eV on average (1% of the mean value), and by over 0.1 eV in 3 of 32. In tests, mostly of metals' grain boundaries, a new search in a cell of about twice the area changed the easiest direction's value by 0.15 eV on average (8% of the mean value), and by over 0.1 eV in 7 of 12, and the other direction's by 0.13 eV on average (6% of the mean value), and by over 0.1 eV in 3 of 11. One ordered boundary or interface at 0 K isn't a real one, which is more disordered and has many routes.", "lab_check": "This sort missed its lab check, of activation energies along wires' interfaces. Differences between liners or caps were off by 0.39 eV, or 128% of their measured size. Real liners and caps are often amorphous, and ours are crystals.", "clean_interface": {"method": "r²SCAN", "surface_cells_of_wire_and_partner": [16, 13], "angle_between_their_shortest_lattice_vectors_deg": 13.9, "wire_strain_percent": 0, "partner_principal_strains_percent": [-0.4, -0.4], "wire_thickness_A": 12.7, "partner_thickness_A": 8.9, "wire_atoms_in_a_full_layer": 16, "wire_atoms_added_at_the_interface": 0, "wires_outer_layers": [{"atoms": 16, "spacing_from_the_partners_first_layer_A": 1.83}], "pairs_across_the_interface": {"Rh-N": {"shortest_A": 1.98, "within_2.56_A": {"pairs_per_nm2": 19.0, "mean_A": 2.12}}, "Rh-Ti": {"shortest_A": 2.86, "within_3.62_A": {"pairs_per_nm2": 33.0, "mean_A": 3.22}}}, "work_of_separation_J_m2": 2.13, "work_of_parting_one_layer_within_the_wire_J_m2": 4.41, "found_by": "learned potentials' searches over translations and the number of the wire's atoms, with the lowest forms relaxed in r²SCAN. The orientation and termination were chosen, and the interface was kept sharp."}, "in_the_perfect_crystal": [{"defect": "Zn on a site", "searched": {"PET-MAD": {"starts": 5, "forms": 1}, "r²SCAN": {"forms": 1}}, "forms": [{"form": "A", "Zn": {"neighbours_A": {"Rh": [2.69, 2.69, 2.69, 2.69, 2.69, 2.69, 2.69, 2.69, 2.69, 2.69, 2.69, 2.69]}, "next_atom_beyond_those_A": 3.79, "Voronoi_volume_A3": 13.7, "from_the_nearest_Rh_site_A": 0.0, "Bader_charge_e": 0.52}, "over_the_lowest_form_eV": {"r²SCAN": 0.0}}], "lowest_form_over_the_lowest_state_of_Zn_here_eV": {"r²SCAN": 0.0, "PBEsol": 0.0, "RPBE": 0.0}}, {"defect": "Zn in place of Rh, with one Rh vacancy", "searched": {"PET-MAD": {"starts": 20, "forms": 5, "paths": 11}, "r²SCAN": {"forms": 4, "paths": 2, "further_tops_looked_at": 2}}, "forms": [{"form": "A", "Zn": {"neighbours_A": {"Rh": [2.68, 2.68, 2.68, 2.68, 2.69, 2.69, 2.7, 2.7, 2.7, 2.7, 2.71, 2.73]}, "next_atom_beyond_those_A": 3.77, "Voronoi_volume_A3": 13.8, "from_the_nearest_Rh_site_A": 0.03, "Bader_charge_e": 0.53}, "emptiest_Rh_site_before_it_was_emptied": {"neighbours_A": {"Rh": [2.69, 2.69, 2.69, 2.69, 2.69, 2.69, 2.69, 2.69, 2.69, 2.69, 2.69, 2.69]}, "next_atom_beyond_those_A": 3.8, "Voronoi_volume_A3": 13.7}, "nearest_atom_to_that_site_now_A": 2.63, "Zn_to_that_A": 5.35, "over_the_lowest_form_eV": {"r²SCAN": 0.0}}, {"form": "B", "Zn": {"neighbours_A": {"Rh": [2.65, 2.65, 2.65, 2.65, 2.67, 2.68, 2.72, 2.72, 2.72, 2.72, 2.76]}, "next_atom_beyond_those_A": 3.7, "Voronoi_volume_A3": 14.9, "from_the_nearest_Rh_site_A": 0.08, "Bader_charge_e": 0.5}, "emptiest_Rh_site_before_it_was_emptied": {"neighbours_A": {"Rh": [2.69, 2.69, 2.69, 2.69, 2.69, 2.69, 2.69, 2.69, 2.69, 2.69, 2.69, 2.69]}, "next_atom_beyond_those_A": 3.8, "Voronoi_volume_A3": 13.7}, "nearest_atom_to_that_site_now_A": 2.61, "Zn_to_that_A": 2.61, "over_the_lowest_form_eV": {"r²SCAN": 0.01}}, {"form": "C", "Zn": {"neighbours_A": {"Rh": [2.68, 2.68, 2.68, 2.69, 2.69, 2.69, 2.69, 2.69, 2.69, 2.69, 2.71, 2.71]}, "next_atom_beyond_those_A": 3.79, "Voronoi_volume_A3": 13.8, "from_the_nearest_Rh_site_A": 0.0, "Bader_charge_e": 0.51}, "emptiest_Rh_site_before_it_was_emptied": {"neighbours_A": {"Rh": [2.69, 2.69, 2.69, 2.69, 2.69, 2.69, 2.69, 2.69, 2.69, 2.69, 2.69, 2.69]}, "next_atom_beyond_those_A": 3.8, "Voronoi_volume_A3": 13.7}, "nearest_atom_to_that_site_now_A": 2.64, "Zn_to_that_A": 4.65, "over_the_lowest_form_eV": {"r²SCAN": 0.03}}, {"form": "D", "Zn": {"neighbours_A": {"Rh": [2.68, 2.68, 2.69, 2.69, 2.69, 2.69, 2.69, 2.69, 2.69, 2.69, 2.7, 2.7]}, "next_atom_beyond_those_A": 3.79, "Voronoi_volume_A3": 13.8, "from_the_nearest_Rh_site_A": 0.0, "Bader_charge_e": 0.51}, "emptiest_Rh_site_before_it_was_emptied": {"neighbours_A": {"Rh": [2.69, 2.69, 2.69, 2.69, 2.69, 2.69, 2.69, 2.69, 2.69, 2.69, 2.69, 2.69]}, "next_atom_beyond_those_A": 3.8, "Voronoi_volume_A3": 13.7}, "nearest_atom_to_that_site_now_A": 2.64, "Zn_to_that_A": 6.01, "over_the_lowest_form_eV": {"r²SCAN": 0.07}}], "lowest_form_over_the_lowest_state_of_Zn_here_eV": {"r²SCAN": 1.78, "PBEsol": 2.0, "RPBE": 1.65}, "main_hops": [{"hop": 1, "between_forms": ["B", "B"], "atoms_that_move_A": [["Zn", 2.53]], "Zn_at_the_top": {"neighbours_A": {"Rh": [2.43, 2.43, 2.43, 2.43]}, "next_atom_beyond_those_A": 2.94, "Voronoi_volume_A3": 17.1, "Bader_charge_e": 0.53}, "top_over_its_two_ends_eV": {"r²SCAN": [0.7, 0.7]}, "top_over_the_lowest_form_eV": {"r²SCAN": 0.71}}, {"hop": 2, "between_forms": ["B", "B"], "atoms_that_move_A": [["Rh", 2.65]], "Rh_at_the_top": {"neighbours_A": {"Rh": [2.44, 2.48, 2.5, 2.85, 2.86, 2.97, 2.97], "Zn": [2.45]}, "next_atom_beyond_those_A": 3.47, "Voronoi_volume_A3": 17.2, "Bader_charge_e": -0.0}, "top_over_its_two_ends_eV": {"r²SCAN": [1.69, 1.69]}, "top_over_the_lowest_form_eV": {"r²SCAN": 1.7}}], "lowest_route_in_any_direction": {"hops_in_a_repeat": 4, "repeat_A": 2.69, "highest_hop": 2, "migration_barrier_eV": {"r²SCAN": 1.7, "PBEsol": 1.82, "RPBE": 1.59}}}, {"defect": "Zn as an interstitial, or on a site beside an interstitial Rh atom", "not_calculated": "The learned potential put this defect's forms, and any routes that it found, over 1 eV above another's."}], "at_the_interface": [{"defect": "Zn on a site", "searched": {"PET-MAD": {"starts": 28, "forms": 12}, "r²SCAN": {"forms": 4}}, "forms": [{"form": "A", "Zn": {"height_A": -1.0, "neighbours_A": {"N": [2.3, 2.71, 2.76], "Rh": [2.58, 2.61, 2.61, 2.63, 2.65, 2.65, 2.7, 2.74, 2.75]}, "next_atom_beyond_those_A": 3.23, "Voronoi_volume_A3": 13.0, "from_the_nearest_Rh_site_A": 0.15, "Bader_charge_e": 0.68}, "over_the_lowest_form_eV": {"r²SCAN": 0.0}}], "lowest_form_over_the_lowest_state_of_Zn_here_eV": {"r²SCAN": 0.0, "PBEsol": 0.0, "RPBE": 0.0}}, {"defect": "Zn in place of Rh, with one Rh vacancy", "searched": {"PET-MAD": {"starts": 292, "forms": 265, "paths": 204}, "r²SCAN": {"forms": 19, "paths": 12, "further_tops_looked_at": 6}}, "forms": [{"form": "A", "Zn": {"height_A": -0.95, "neighbours_A": {"N": [2.33, 2.36], "Rh": [2.52, 2.54, 2.65, 2.67, 2.67, 2.69, 2.72, 2.86]}, "next_atom_beyond_those_A": 2.97, "Voronoi_volume_A3": 13.7, "from_the_nearest_Rh_site_A": 0.14, "Bader_charge_e": 0.7}, "emptiest_Rh_site_before_it_was_emptied": {"height_A": -0.93, "neighbours_A": {"N": [2.14]}, "next_atom_beyond_those_A": 2.58, "Voronoi_volume_A3": 13.0}, "nearest_atom_to_that_site_now_A": 2.18, "Zn_to_that_A": 2.86, "over_the_lowest_form_eV": {"r²SCAN": 0.0}}, {"form": "B", "Zn": {"height_A": -0.96, "neighbours_A": {"N": [2.24, 2.55, 2.87], "Rh": [2.56, 2.59, 2.61, 2.62, 2.66, 2.7, 2.71, 2.87]}, "next_atom_beyond_those_A": 3.07, "Voronoi_volume_A3": 13.7, "from_the_nearest_Rh_site_A": 0.2, "Bader_charge_e": 0.7}, "emptiest_Rh_site_before_it_was_emptied": {"height_A": -0.93, "neighbours_A": {"N": [2.14]}, "next_atom_beyond_those_A": 2.58, "Voronoi_volume_A3": 13.0}, "nearest_atom_to_that_site_now_A": 2.16, "Zn_to_that_A": 2.49, "over_the_lowest_form_eV": {"r²SCAN": 0.05}}, {"form": "C", "Zn": {"height_A": -0.93, "neighbours_A": {"N": [2.11]}, "next_atom_beyond_those_A": 2.6, "Voronoi_volume_A3": 14.1, "from_the_nearest_Rh_site_A": 0.08, "Bader_charge_e": 0.7}, "emptiest_Rh_site_before_it_was_emptied": {"height_A": -0.91, "neighbours_A": {"N": [2.13, 2.68, 2.76], "Rh": [2.61, 2.64, 2.66, 2.68, 2.68, 2.7, 2.71, 2.75, 2.81], "Ti": [2.86]}, "next_atom_beyond_those_A": 3.67, "Voronoi_volume_A3": 12.9}, "nearest_atom_to_that_site_now_A": 2.17, "Zn_to_that_A": 2.6, "over_the_lowest_form_eV": {"r²SCAN": 0.26}}, {"form": "D", "Zn": {"height_A": -0.91, "neighbours_A": {"N": [2.26, 2.41, 2.83], "Rh": [2.6, 2.6, 2.62, 2.66, 2.66, 2.68, 2.79], "Ti": [2.91]}, "next_atom_beyond_those_A": 3.06, "Voronoi_volume_A3": 13.9, "from_the_nearest_Rh_site_A": 0.32, "Bader_charge_e": 0.72}, "emptiest_Rh_site_before_it_was_emptied": {"height_A": -0.91, "neighbours_A": {"N": [2.13, 2.68, 2.76], "Rh": [2.61, 2.64, 2.66, 2.68, 2.68, 2.7, 2.71, 2.75, 2.81], "Ti": [2.86]}, "next_atom_beyond_those_A": 3.67, "Voronoi_volume_A3": 12.9}, "nearest_atom_to_that_site_now_A": 2.18, "Zn_to_that_A": 2.37, "over_the_lowest_form_eV": {"r²SCAN": 0.34}}, {"form": "E", "Zn": {"height_A": -0.95, "neighbours_A": {"N": [2.06]}, "next_atom_beyond_those_A": 2.64, "Voronoi_volume_A3": 13.8, "from_the_nearest_Rh_site_A": 0.11, "Bader_charge_e": 0.66}, "emptiest_Rh_site_before_it_was_emptied": {"height_A": -0.91, "neighbours_A": {"N": [2.13, 2.68, 2.76], "Rh": [2.61, 2.64, 2.66, 2.68, 2.68, 2.7, 2.71, 2.75, 2.81], "Ti": [2.86]}, "next_atom_beyond_those_A": 3.67, "Voronoi_volume_A3": 12.9}, "nearest_atom_to_that_site_now_A": 2.17, "Zn_to_that_A": 2.69, "over_the_lowest_form_eV": {"r²SCAN": 0.59}}, {"form": "F", "Zn": {"height_A": -0.94, "neighbours_A": {"N": [2.35, 2.5, 2.62], "Rh": [2.53, 2.59, 2.63, 2.65, 2.67, 2.69, 2.73, 2.83], "Ti": [2.91]}, "next_atom_beyond_those_A": 3.71, "Voronoi_volume_A3": 13.7, "from_the_nearest_Rh_site_A": 0.25, "Bader_charge_e": 0.7}, "emptiest_Rh_site_before_it_was_emptied": {"height_A": -0.94, "neighbours_A": {"N": [2.0]}, "next_atom_beyond_those_A": 2.64, "Voronoi_volume_A3": 13.0}, "nearest_atom_to_that_site_now_A": 1.95, "Zn_to_that_A": 2.88, "over_the_lowest_form_eV": {"r²SCAN": 0.82}}], "lowest_form_over_the_lowest_state_of_Zn_here_eV": {"r²SCAN": 0.44, "PBEsol": 0.71, "RPBE": 0.31}, "main_hops": [{"hop": 1, "between_forms": ["E", "F"], "atoms_that_move_A": [["Zn", 2.81]], "Zn_at_the_top": {"height_A": -0.82, "neighbours_A": {"N": [2.11, 2.4], "Rh": [2.39, 2.41, 2.5]}, "next_atom_beyond_those_A": 2.84, "Voronoi_volume_A3": 15.1, "Bader_charge_e": 0.79}, "top_over_its_two_ends_eV": {"r²SCAN": [0.74, 0.51]}, "top_over_the_lowest_form_eV": {"r²SCAN": 1.33}}, {"hop": 2, "between_forms": ["one that isn't listed", "C"], "atoms_that_move_A": [["Rh", 2.91]], "Rh_at_the_top": {"height_A": -0.92, "neighbours_A": {"N": [2.03], "Zn": [2.38], "Rh": [2.5, 2.57]}, "next_atom_beyond_those_A": 2.78, "Voronoi_volume_A3": 15.8, "Bader_charge_e": 0.18}, "top_over_the_lowest_form_eV": {"r²SCAN": 1.5}}, {"hop": 3, "between_forms": ["one that isn't listed", "E"], "atoms_that_move_A": [["Rh", 2.32]], "Rh_at_the_top": {"height_A": -1.02, "neighbours_A": {"N": [1.98]}, "next_atom_beyond_those_A": 2.45, "Voronoi_volume_A3": 16.2, "Bader_charge_e": 0.2}, "top_over_the_lowest_form_eV": {"r²SCAN": 1.52}}, {"hop": 4, "between_forms": ["C", "D"], "atoms_that_move_A": [["Rh", 2.67]], "Rh_at_the_top": {"height_A": -0.99, "neighbours_A": {"N": [2.01]}, "next_atom_beyond_those_A": 2.45, "Voronoi_volume_A3": 16.0, "Bader_charge_e": 0.2}, "top_over_its_two_ends_eV": {"r²SCAN": [1.32, 1.24]}, "top_over_the_lowest_form_eV": {"r²SCAN": 1.58}}], "lowest_route_along_[-101]": {"hops_in_a_repeat": 26, "repeat_A": {"[-101]": 5.37, "[1-21]": 9.31}, "highest_hop": 4, "migration_barrier_eV": {"r²SCAN": 1.58, "PBEsol": 1.95, "RPBE": 1.42}}, "lowest_route_along_[1-21]": {"hops_in_a_repeat": 26, "repeat_A": {"[-101]": 5.37, "[1-21]": 9.31}, "highest_hop": 4, "migration_barrier_eV": {"r²SCAN": 1.58, "PBEsol": 1.95, "RPBE": 1.42}}}, {"defect": "Zn as an interstitial, or on a site beside an interstitial Rh atom", "not_calculated": "The learned potential put this defect's forms, and any routes that it found, over 1 eV above another's."}], "result": {"in the perfect crystal": {"carried_in_r²SCAN_by": "Zn in place of Rh, with one Rh vacancy", "activation_energy_eV": {"r²SCAN": 3.48, "PBEsol": 3.82, "RPBE": 3.24}}, "along [-101]": {"carried_in_r²SCAN_by": "Zn in place of Rh, with one Rh vacancy", "activation_energy_eV": {"r²SCAN": 2.02, "PBEsol": 2.66, "RPBE": 1.73}}, "along [1-21]": {"carried_in_r²SCAN_by": "Zn in place of Rh, with one Rh vacancy", "activation_energy_eV": {"r²SCAN": 2.02, "PBEsol": 2.66, "RPBE": 1.73}}, "segregation_energy_eV_negative_if_bound": {"r²SCAN": -0.37, "PBEsol": -0.38, "RPBE": -0.37}, "easiest_top_over_the_lowest_state_in_the_perfect_crystal_eV": {"r²SCAN": 1.64, "PBEsol": 2.28, "RPBE": 1.36}, "easiest_direction_less_the_perfect_crystal_eV": {"r²SCAN": -1.46, "PBEsol": -1.16, "RPBE": -1.51}, "agreement": "The methods agree on the sign. In r²SCAN, PBEsol and RPBE the activation energy is lower along the interface. They span 0.35 eV, or 23% of the largest.", "with_the_segregation_energy_counted": {"about": "That difference plus the segregation energy is the change in the activation energy of the flux of Zn, while it's dilute and in equilibrium with the perfect crystal. A strongly bound one soon fills its sites, and then gains less.", "easiest_direction_less_the_perfect_crystal_eV": {"r²SCAN": -1.84, "PBEsol": -1.53, "RPBE": -1.88}, "agreement": "The methods agree on the sign. In r²SCAN, PBEsol and RPBE that flux has a lower activation energy along the interface. They span 0.35 eV, or 19% of the largest."}, "log10_rates": {"about": "The common logarithm of (kT/h) exp(−E/kT), per second, with that activation energy as E. The prefactor is assumed, and entropies and correlation are left out, so it may be off by a few powers of ten.", "at_100_C": {"easiest direction": {"r²SCAN": -14.4, "PBEsol": -23.0, "RPBE": -10.5, "spread": 12.5}, "perfect crystal": {"r²SCAN": -34.1, "PBEsol": -38.7, "RPBE": -30.9, "spread": 7.8}}, "at_400_C": {"easiest direction": {"r²SCAN": -2.0, "PBEsol": -6.8, "RPBE": 0.2, "spread": 7.0}, "perfect crystal": {"r²SCAN": -12.9, "PBEsol": -15.5, "RPBE": -11.1, "spread": 4.4}}}}, "structures": {"of": "Zn in place of Rh, with one Rh vacancy, at the interface, relaxed in r²SCAN", "cell_A": [[10.7495, 0.0, 0.0], [-5.3747, 9.3093, 0.0], [-5.3747, 3.1031, 21.6533]], "interface_at_z_A": 10.83, "symbols": "Ti Ti Ti Ti Ti Ti Ti Ti Ti Ti Ti Ti Ti N N N N N N N N N N N N N Rh Rh Rh Rh Rh Rh Rh Rh Rh Rh Rh Rh Rh Rh Rh Rh N N N N N N N N N N N N N Ti Ti Ti Ti Ti Ti Ti Ti Ti Ti Ti Ti Ti N N N N N N N N N N N N N Ti Ti Ti Ti Ti Ti Ti Ti Ti Ti Ti Ti Ti N N N N N N N N N N N N N Rh Rh Rh Rh Rh Rh Rh Rh Rh Rh Rh Rh Rh Rh Rh Rh Rh Rh Rh Rh Rh Rh Rh Rh Rh Rh Rh Rh Rh Rh Rh Rh Rh Rh Rh Rh Rh Rh Rh Rh Rh Rh Rh Rh Rh Rh Rh Rh Rh Rh Rh Rh Rh Rh Rh Rh Rh Rh Rh Rh Rh Rh Rh Rh Rh Rh Rh Rh Rh Rh Rh Rh Rh Rh Rh Rh Rh Rh Zn", "lowest_form_A": [[-1.63, 6.72, 17.83], [-3.73, 8.83, 17.93], [-4.52, 5.94, 17.79], [-5.84, 10.97, 17.79], [-6.61, 8.07, 17.83], [3.3, 5.22, 17.79], [-2.48, 3.81, 17.78], [-8.7, 10.27, 17.78], [1.26, 7.42, 17.79], [0.38, 4.55, 17.79], [5.37, 3.11, 17.78], [-0.82, 9.6, 17.79], [-2.95, 11.71, 17.83], [-3.28, 7.12, 18.84], [-5.44, 9.3, 18.84], [-6.2, 6.38, 18.72], [-7.46, 11.47, 18.85], [2.49, 8.59, 18.72], [1.65, 5.73, 18.67], [-4.15, 4.29, 18.85], [0.42, 10.74, 18.85], [-0.37, 7.92, 18.72], [-1.25, 5.03, 18.72], [3.7, 3.57, 18.72], [-2.47, 10.08, 18.84], [0.76, 2.89, 18.72], [-5.03, 3.46, 20.6], [-6.44, 5.83, 20.63], [-7.84, 8.12, 20.63], [-9.17, 10.39, 20.6], [-2.36, 3.34, 20.6], [-3.79, 5.76, 20.55], [-5.13, 8.16, 20.62], [-6.36, 10.42, 20.55], [0.4, 3.37, 20.63], [-1.06, 5.63, 20.63], [-2.45, 7.96, 20.62], [-3.61, 10.38, 20.62], [3.08, 3.44, 20.63], [1.65, 5.73, 20.65], [0.23, 7.99, 20.63], [-1.03, 10.32, 20.55], [-2.0, 2.17, 11.67], [-4.11, 4.37, 11.68], [0.4, 10.76, 11.66], [4.55, 6.46, 11.78], [3.71, 3.57, 11.75], [-2.49, 10.06, 11.71], [2.53, 8.6, 11.79], [1.66, 5.74, 11.84], [0.82, 2.89, 11.8], [-5.36, 9.32, 11.66], [-0.4, 7.93, 11.8], [-1.23, 5.1, 11.81], [-3.3, 7.23, 11.72], [-0.83, 3.41, 12.7], [-2.91, 5.56, 12.72], [7.04, 2.68, 12.56], [-4.96, 7.68, 12.75], [4.96, 4.77, 12.65], [4.15, 1.91, 12.71], [-6.99, 9.82, 12.74], [2.92, 6.94, 12.72], [2.07, 4.06, 12.72], [-4.12, 10.52, 12.73], [0.88, 9.11, 12.67], [0.01, 6.27, 12.73], [-2.06, 8.39, 12.73], [-2.48, 3.84, 14.03], [-4.53, 6.0, 14.05], [5.39, 3.12, 14.02], [-6.6, 8.14, 14.07], [3.32, 5.26, 14.07], [2.48, 2.4, 14.07], [2.07, 10.29, 14.02], [1.25, 7.43, 14.08], [0.42, 4.55, 14.08], [-5.79, 10.99, 14.06], [-0.83, 9.58, 14.06], [-1.65, 6.72, 14.08], [-3.72, 8.86, 14.07], [-1.26, 5.04, 15.26], [-3.3, 7.19, 15.3], [-4.14, 4.3, 15.22], [-5.37, 9.31, 15.3], [-6.18, 6.44, 15.26], [3.73, 3.57, 15.25], [-7.45, 11.48, 15.24], [2.5, 8.62, 15.26], [1.66, 5.74, 15.26], [0.8, 2.87, 15.26], [0.44, 10.76, 15.23], [-0.41, 7.92, 15.26], [-2.49, 10.05, 15.29], [-2.9, 5.49, 16.47], [-4.96, 7.65, 16.5], [4.97, 4.78, 16.45], [-7.04, 9.81, 16.47], [2.9, 6.93, 16.43], [2.07, 4.07, 16.43], [-3.72, 2.64, 16.46], [0.83, 9.1, 16.45], [-0.0, 6.22, 16.43], [-0.84, 3.35, 16.45], [-1.23, 11.23, 16.46], [-2.08, 8.37, 16.5], [-4.14, 10.5, 16.5], [-3.74, 8.82, 1.16], [0.28, 1.84, 1.14], [-1.08, 4.2, 1.16], [-2.41, 6.51, 1.14], [-1.04, 8.83, 1.14], [2.96, 1.81, 1.14], [1.6, 4.15, 1.14], [0.29, 6.53, 1.14], [1.67, 8.82, 1.16], [5.67, 1.83, 1.16], [4.31, 4.13, 1.16], [3.01, 6.47, 1.14], [4.35, 8.82, 1.14], [8.36, 1.84, 1.16], [7.0, 4.16, 1.16], [5.67, 6.47, 1.14], [-2.41, 8.03, 3.33], [1.62, 1.05, 3.33], [0.29, 3.38, 3.34], [-1.06, 5.7, 3.36], [0.28, 8.03, 3.34], [4.31, 1.05, 3.34], [2.96, 3.38, 3.33], [1.63, 5.7, 3.34], [2.98, 8.02, 3.35], [7.0, 1.04, 3.34], [5.65, 3.38, 3.35], [4.32, 5.71, 3.33], [-5.09, 8.03, 3.33], [-1.06, 1.04, 3.34], [-2.4, 3.37, 3.35], [-3.74, 5.71, 3.34], [-1.07, 7.24, 5.52], [-2.41, 9.57, 5.54], [1.62, 2.59, 5.52], [0.27, 4.91, 5.53], [1.62, 7.25, 5.53], [0.27, 9.58, 5.52], [4.32, 2.59, 5.54], [2.97, 4.92, 5.53], [4.31, 7.24, 5.54], [2.96, 9.58, 5.55], [7.0, 2.59, 5.54], [5.66, 4.91, 5.54], [-3.76, 7.24, 5.55], [-5.09, 9.57, 5.55], [-1.07, 2.58, 5.53], [-2.42, 4.91, 5.54], [0.25, 6.45, 7.71], [-1.1, 8.78, 7.72], [2.97, 1.84, 7.72], [1.62, 4.14, 7.71], [2.95, 6.47, 7.71], [1.56, 8.79, 7.72], [5.64, 1.84, 7.72], [4.33, 4.16, 7.74], [5.67, 6.47, 7.75], [4.29, 8.78, 7.74], [8.32, 1.76, 7.75], [-3.76, 4.11, 7.77], [-2.42, 6.42, 7.74], [-3.75, 8.79, 7.72], [0.3, 1.78, 7.74], [-1.06, 4.09, 7.72], [1.6, 5.69, 9.87], [0.16, 7.96, 9.88], [3.04, 3.45, 9.86], [4.31, 5.8, 9.9], [2.86, 8.06, 9.89], [1.44, 10.35, 9.91], [-3.81, 5.46, 9.97], [-5.13, 8.07, 9.92], [-6.49, 10.31, 9.98], [-2.41, 3.24, 9.91], [-1.1, 5.58, 9.89], [-2.51, 7.87, 9.93], [-3.62, 10.31, 9.95], [0.36, 3.29, 9.89], [-1.09, 10.34, 9.88]], "top_of_the_easiest_route_A": [[-1.63, 6.72, 17.83], [-3.73, 8.83, 17.93], [-4.52, 5.94, 17.79], [-5.84, 10.97, 17.79], [-6.61, 8.07, 17.83], [3.3, 5.22, 17.79], [-2.48, 3.81, 17.78], [-8.7, 10.27, 17.78], [1.26, 7.42, 17.79], [0.38, 4.55, 17.79], [5.37, 3.11, 17.78], [-0.82, 9.6, 17.79], [-2.95, 11.71, 17.83], [-3.28, 7.12, 18.84], [-5.44, 9.3, 18.84], [-6.2, 6.38, 18.72], [-7.46, 11.47, 18.85], [2.49, 8.59, 18.72], [1.65, 5.73, 18.67], [-4.15, 4.29, 18.85], [0.42, 10.74, 18.85], [-0.37, 7.92, 18.72], [-1.25, 5.03, 18.72], [3.7, 3.57, 18.72], [-2.47, 10.08, 18.84], [0.76, 2.89, 18.72], [-5.03, 3.46, 20.6], [-6.44, 5.83, 20.63], [-7.84, 8.12, 20.63], [-9.17, 10.39, 20.6], [-2.36, 3.34, 20.6], [-3.79, 5.76, 20.55], [-5.13, 8.16, 20.62], [-6.36, 10.42, 20.55], [0.4, 3.37, 20.63], [-1.06, 5.63, 20.63], [-2.45, 7.96, 20.62], [-3.61, 10.38, 20.62], [3.08, 3.44, 20.63], [1.65, 5.73, 20.65], [0.23, 7.99, 20.63], [-1.03, 10.32, 20.55], [-2.07, 2.16, 11.7], [-4.21, 4.29, 11.76], [0.36, 10.7, 11.72], [4.53, 6.42, 11.81], [3.65, 3.54, 11.81], [-2.55, 9.98, 11.78], [2.49, 8.56, 11.79], [1.62, 5.72, 11.84], [0.78, 2.85, 11.79], [-5.42, 9.26, 11.69], [-0.46, 7.88, 11.77], [-1.28, 5.05, 11.77], [-3.38, 7.13, 11.72], [-0.88, 3.38, 12.69], [-2.98, 5.48, 12.71], [6.98, 2.59, 12.65], [-5.01, 7.62, 12.79], [4.88, 4.73, 12.71], [4.07, 1.85, 12.74], [-7.04, 9.79, 12.72], [2.88, 6.9, 12.72], [2.01, 4.03, 12.72], [-4.19, 10.49, 12.69], [0.81, 9.03, 12.69], [-0.04, 6.22, 12.71], [-2.13, 8.31, 12.68], [-2.51, 3.81, 14.04], [-4.57, 5.96, 14.08], [5.34, 3.08, 14.05], [-6.64, 8.11, 14.08], [3.28, 5.24, 14.09], [2.44, 2.36, 14.07], [2.03, 10.26, 14.03], [1.21, 7.39, 14.08], [0.38, 4.53, 14.08], [-5.82, 10.96, 14.06], [-0.86, 9.53, 14.07], [-1.69, 6.68, 14.07], [-3.76, 8.82, 14.07], [-1.29, 5.01, 15.26], [-3.32, 7.16, 15.3], [-4.16, 4.28, 15.24], [-5.39, 9.29, 15.29], [-6.21, 6.42, 15.28], [3.7, 3.54, 15.27], [-7.48, 11.46, 15.24], [2.48, 8.6, 15.26], [1.63, 5.72, 15.26], [0.78, 2.84, 15.26], [0.41, 10.74, 15.25], [-0.44, 7.89, 15.26], [-2.52, 10.0, 15.29], [-2.92, 5.48, 16.47], [-4.97, 7.64, 16.5], [4.95, 4.76, 16.46], [-7.05, 9.79, 16.47], [2.88, 6.92, 16.44], [2.04, 4.05, 16.43], [-3.74, 2.62, 16.47], [0.81, 9.08, 16.45], [-0.02, 6.2, 16.43], [-0.86, 3.33, 16.45], [-1.25, 11.21, 16.47], [-2.09, 8.35, 16.5], [-4.15, 10.49, 16.5], [-3.71, 8.84, 1.15], [0.3, 1.87, 1.13], [-1.04, 4.22, 1.16], [-2.38, 6.54, 1.13], [-1.01, 8.85, 1.13], [2.99, 1.84, 1.13], [1.63, 4.17, 1.13], [0.33, 6.56, 1.13], [1.7, 8.86, 1.15], [5.7, 1.85, 1.16], [4.34, 4.15, 1.16], [3.04, 6.49, 1.13], [4.38, 8.84, 1.13], [8.38, 1.87, 1.16], [7.03, 4.18, 1.16], [5.7, 6.5, 1.13], [-2.35, 8.08, 3.32], [1.67, 1.09, 3.32], [0.34, 3.43, 3.32], [-1.0, 5.76, 3.34], [0.33, 8.08, 3.32], [4.35, 1.1, 3.33], [3.01, 3.42, 3.34], [1.68, 5.75, 3.33], [3.02, 8.07, 3.33], [7.05, 1.09, 3.36], [5.7, 3.43, 3.35], [4.36, 5.75, 3.32], [-5.05, 8.07, 3.31], [-1.01, 1.09, 3.33], [-2.33, 3.43, 3.36], [-3.69, 5.75, 3.32], [-1.0, 7.33, 5.53], [-2.35, 9.64, 5.5], [1.69, 2.64, 5.53], [0.35, 4.98, 5.53], [1.68, 7.32, 5.52], [0.33, 9.65, 5.53], [4.38, 2.65, 5.54], [3.04, 4.97, 5.52], [4.37, 7.3, 5.51], [3.02, 9.64, 5.52], [7.07, 2.66, 5.52], [5.73, 4.98, 5.52], [-3.68, 7.3, 5.5], [-5.04, 9.63, 5.51], [-0.99, 2.64, 5.53], [-2.33, 4.99, 5.53], [0.34, 6.54, 7.72], [-1.05, 8.91, 7.73], [3.05, 1.87, 7.77], [1.72, 4.19, 7.72], [3.02, 6.54, 7.7], [1.64, 8.86, 7.7], [5.77, 1.96, 7.7], [4.42, 4.24, 7.72], [5.75, 6.54, 7.68], [4.36, 8.85, 7.7], [8.46, 1.86, 7.72], [-3.6, 4.27, 7.74], [-2.3, 6.57, 7.72], [-3.73, 8.83, 7.62], [0.38, 1.83, 7.72], [-0.95, 4.18, 7.72], [1.69, 5.75, 9.86], [0.14, 8.09, 9.87], [-0.69, 10.7, 9.98], [3.16, 3.5, 9.88], [4.4, 5.91, 9.87], [2.86, 8.1, 9.87], [1.76, 10.46, 9.8], [5.91, 3.72, 9.94], [-3.54, 6.12, 9.93], [-6.33, 10.3, 10.0], [-2.2, 3.33, 9.9], [-0.96, 5.64, 9.88], [-2.84, 9.54, 9.84], [0.5, 3.28, 9.86], [-5.08, 8.14, 9.85]]}, "run_times": ["search for forms and paths on the learned potential PET-MAD, 12 runs (107 to 187 atoms): 2 to 2,204 s each on 8 vCPUs (AMD EPYC, Intel Xeon).", "search for forms and paths on the learned potential PET-MAD, 2 runs (186 to 188 atoms): 1,924 to 4,531 s each on 16 vCPUs (Intel Xeon).", "force constants on the learned potential PET-MAD, from which DFT's optimiser starts, 9 runs (186 to 187 atoms): 117 to 548 s each on 8 vCPUs (AMD EPYC, Intel Xeon).", "r²SCAN relaxations of forms, paths and saddles in the DFT code, 10 runs (186 to 187 atoms): 32 to 177 s each on one H100.", "r²SCAN single point, with a search for lower electronic states, in the DFT code, 19 runs (107 to 187 atoms): 37 to 95 s each on one H100.", "PBEsol stresses of the perfect crystal, for its lattice, in the DFT code (1 atoms): 6 s on 16 vCPUs (AMD EPYC).", "PBEsol single point, with a search for lower electronic states, in the DFT code, 9 runs (107 to 187 atoms): 22 to 58 s each on one H100.", "RPBE stresses of the perfect crystal, for its lattice, in the DFT code (1 atoms): 5 s on 16 vCPUs (AMD EPYC).", "RPBE single point, with a search for lower electronic states, in the DFT code, 9 runs (107 to 187 atoms): 23 to 52 s each on one H100.", "r²SCAN single point, with a search for lower electronic states, in the DFT code (187 atoms): 118 s on one H200.", "PBEsol single point, with a search for lower electronic states, in the DFT code, 2 runs (108 to 187 atoms): 21 to 64 s each on one H200.", "RPBE single point, with a search for lower electronic states, in the DFT code, 2 runs (108 to 187 atoms): 22 to 79 s each on one H200.", "r²SCAN relaxations of forms, paths and saddles in the DFT code, 6 runs (107 to 108 atoms): 428 to 1,371 s each on 8 vCPUs (AMD EPYC, Intel Xeon, Intel Xeon 6975P-C)."]}